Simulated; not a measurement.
{"material": "I4/mcm TiSb₂(110) on P-42₁m BaS₃(001)", "family": "metals on semiconductors and insulators", "design": {"substrate": "BaS3", "film": "TiSb2", "fit": 1}, "method": "One abrupt interface between two stoichiometric slabs in vacuum, at 0 K, with the film strained to the substrate. Indices are on the axes of each space group's standard setting. Each crystal was relaxed beforehand in r²SCAN+rVV10 in VASP. The learned potential PET-MAD ranked its faces and endings, and with D3 chose the arrangement, and but for magnetic metals and some other magnets set the film's thinning and inner displacements and each slab's far face, which DFT holds as they are. r²SCAN+rVV10 in our DFT code (PAW, 480 eV, dipole correction) relaxed up to 6 Å on each side of the interface, and the same atoms of each slab alone, for up to three pairs of endings. The values are those of the pair with the highest work of separation less the cost of its two cuts, which is the potential's less what the bare slabs gain in DFT. Band edges are those of the unstrained bulk crystals in HSE06, plus any spin–orbit shift from r²SCAN in VASP, lined up by the atoms' potentials in each slab's middle, and followed to the interface along any field there.", "check_against_measurements": {"summary": "The barriers were compared with published measurements on 249 pairs, whatever face was measured and with a pair's two barriers related by its measured gap, and were 0.45 eV off for electrons and 0.53 for holes (root mean square), with the largest misses on wide gaps. Their differences between two substrates under one metal beat predicting none, though for electrons only narrowly without the gaps of over 5 eV, but those between two metals on one substrate didn't: they were 0.44 eV off against 0.38, though 70% of those measured at 0.2 eV or more had the right sign. The works were compared with those of 62 pairs, mostly from liquid drops on ceramics or glass and then raised by 28% (the median by which the solid metals' calculated surface energies exceed their liquids' measured surface tensions), and were 0.76 J/m² too high on average, most of all on nitrides, SiC and diamond, and their differences were worse than predicting none (1.04 against 0.54 J/m²). The dipole is unchecked. Where two metals' barriers were calculated to differ by 0.65 eV or more, the measured difference was typically a third of that, so a ranking of metals is the calculation's, and may not hold in real contacts. The 25 electron barriers that were calculated at 0.6 eV or less, with 1.5 eV or more for holes, were 0.5 eV too low on average. About a fifth of the library was added after this comparison: most of its magnets, ordered alloys and semimetals, every crystal of over 24 atoms, and those with Pr, Nd or a noble gas. Eleven electron barriers with those metals, seven of them Cr's, were then 0.77 eV off, or 0.43 without Cr on BN, which was 2.2 eV too low. Three more were stopped unfinished.", "properties": {"electron barrier": {"bar": "missed, with an error in a change of substrate of 0.63 eV, against a bar of 0.40 and 1.31 for predicting no change", "least_change_taken_as_resolved": "0.65 eV"}, "hole barrier": {"bar": "missed, with an error in a change of substrate of 0.80 eV, against a bar of 0.40 and 1.71 for predicting no change", "least_change_taken_as_resolved": "0.8 eV"}}, "failed": {"a barrier's change between two metals on one substrate": "an error of 0.44 eV, against a bar of 0.40 and 0.38 for predicting no change", "work of separation": "an error in a change of 1.04 J/m², against a bar of 0.45 and 0.54 for predicting no change"}}, "known_limit": "Against measurements of liquid metals on crystals with a gap, this method's works of separation did worse than predicting no change. They are those of ideal, clean faces, and can be many times the measured ones, above all on diamond, SiC and nitrides.", "warnings": ["Nothing tests how far the two crystals would react in time, or whether this interface could be grown. Other faces, endings or oxygen contents can give very different values."], "caution": "Some of these results are doubtful; see the notes after them.", "substrate": {"formula": "BaS3", "space_group": "P-42_1m", "lattice_lengths_A": [6.869, 6.869, 4.164], "face": "(001)", "cells_in_the_ending": 1, "outer_planes_before_relaxing": "S₂, S at 1.1 Å, Ba₂ at 2.0 Å, S at 2.9 Å (the cut goes through a plane of S₄, and leaves it partly filled, with S₂)", "on_the_relaxed_bare_face": "each element's outermost atom lies at a depth of 0.0 Å for S and 1.8 Å for Ba", "hse06_gap_eV": 2.45, "r2scan_rvv10_gap_without_spin_orbit_coupling_eV": 1.77, "spin_orbit_coupling_included": true, "bare_ionisation_energy_eV": 6.48, "bare_electron_affinity_eV": 4.03}, "film": {"formula": "TiSb2", "space_group": "I4/mcm", "lattice_lengths_A": [6.677, 6.677, 5.785], "face": "(110)", "cells_in_the_ending": 1, "outer_planes_before_relaxing": "Sb, Ti₂ at 0.9 Å, Sb at 1.9 Å", "on_the_relaxed_bare_face": "each element's outermost atom lies at a depth of 0.0 Å for Sb and 1.1 Å for Ti", "note": "The lattice lengths are the unstrained crystal's, and the bare levels the strained film's.", "bare_work_function_eV": 4.67}, "fit": "5 cells of TiSb₂(110) on 3 of BaS₃(001), with [1-10] along [110], in 141.5 Å² and 210 atoms; the film is strained by +2.9% and +0.8% in the plane and −0.8% along its normal", "values": {"electron_barrier_eV": 1.01, "hole_barrier_eV": 1.45, "work_of_separation_J_per_m2": 1.94, "shortest_distance_across_A": 2.3, "interface_dipole_eV": -0.36}, "standard_errors": {}, "definitions": {"electron_barrier_eV": "The substrate's conduction edge less the Fermi level.", "hole_barrier_eV": "The Fermi level less the substrate's valence edge.", "work_of_separation_J_per_m2": "The energy to part the interface into two relaxed slabs, with the film still strained.", "shortest_distance_across_A": "The shortest distance between an atom of the substrate and one of the film.", "interface_dipole_eV": "How far joining raises the film's levels against the substrate's, from where a common vacuum level puts them."}, "search": ["the learned potential PET-MAD, with D3's dispersion, relaxed 32 placings of 2 pairs of endings, and has a work of separation of 2.02 J/m² for this one", "BaS₃ ends, before relaxing and in one cell of its face, in S₂, S at 1.1 Å, Ba₂ at 2.0 Å, S at 2.9 Å (the cut goes through a plane of S₄, and leaves it partly filled, with S₂)", "TiSb₂ ends, before relaxing and in one cell of its face, in Sb, Ti₂ at 0.9 Å, Sb at 1.9 Å"], "other_endings": [], "bonding": "shortest distance across 2.30 Å (Ti–S, the film's atom first); contacts within 1.17 times their covalent radii and 0.7 Å of both atoms' shortest: Ti–S 10.6 per nm² at 2.30–2.56 Å, Sb–S 0.7 per nm² at 2.82 Å, Sb–Ba 3.5 per nm² at 3.41–3.82 Å", "structure": {"cell_A": [[6.869, 6.869, 0.0], [-13.738, 6.869, 0.0], [0.0, 0.0, 48.0]], "symbols": "S S S Ba Ba S S S S S S Ba Ba S S S S S S Ba Ba S S S S S S Ba Ba S S S S S S Ba Ba S S S S S S Ba Ba S S S S S S Ba Ba S S S S S S Ba Ba S S S S S S Ba Ba S S S S S S Ba Ba S S S S S S Ba Ba S S S S S S Ba Ba S S S S S S Ba Ba S S S S S S Ba Ba S S S S S S Ba Ba S S S Sb Sb Sb Ti Ti Sb Sb Sb Sb Ti Ti Sb Sb Sb Sb Ti Ti Sb Sb Sb Sb Ti Ti Sb Sb Sb Sb Ti Ti Sb Sb Sb Sb Ti Ti Sb Sb Sb Sb Ti Ti Sb Sb Sb Sb Ti Ti Sb Sb Sb Sb Ti Ti Sb Sb Sb Sb Ti Ti Sb Sb Sb Sb Ti Ti Sb Sb Sb Sb Ti Ti Sb Sb Sb Sb Ti Ti Sb Sb Sb Sb Ti Ti Sb Sb Sb Sb Ti Ti Sb", "substrate_atoms": 120, "positions_from_the_learned_potential_A": [[-5.67, 11.52, 6.84], [-1.22, 9.1, 6.83], [-6.88, 10.31, 8.0], [-6.87, 6.88, 8.69], [-3.44, 10.31, 8.69], [-3.43, 6.87, 9.56], [-4.67, 8.11, 10.67], [-9.06, 5.63, 10.66], [-5.63, 11.54, 10.92], [-1.25, 9.06, 10.93], [-6.87, 10.3, 12.04], [-6.87, 6.87, 12.9], [-3.43, 10.3, 12.9], [-3.43, 6.87, 13.77], [-4.67, 8.1, 14.89], [-9.07, 5.64, 14.89], [-5.64, 11.53, 15.08], [-1.23, 9.07, 15.08], [-6.87, 10.3, 16.2], [-6.87, 6.87, 17.07], [-3.43, 10.3, 17.07], [-3.43, 6.87, 17.93], [-4.67, 8.1, 19.05], [-9.07, 5.64, 19.05], [-5.64, 11.53, 19.24], [-1.23, 9.07, 19.24], [-6.87, 10.3, 20.37], [-6.87, 6.87, 21.23], [-3.43, 10.3, 21.23], [-3.45, 6.86, 22.05], [-4.72, 8.1, 23.13], [-9.11, 5.62, 23.31], [-5.56, 11.52, 23.43], [-1.3, 9.09, 23.42], [-6.82, 10.32, 24.55], [-6.94, 6.77, 25.35], [-3.54, 10.02, 25.48], [-3.38, 6.59, 25.88], [-4.54, 7.62, 27.27], [-8.68, 4.93, 27.54], [1.2, 4.65, 6.84], [-8.09, 9.1, 6.83], [-0.01, 3.44, 8.0], [-0.0, 0.01, 8.69], [3.43, 3.44, 8.69], [-10.3, 6.87, 9.56], [-11.54, 8.11, 10.67], [4.67, 5.63, 10.66], [1.24, 4.68, 10.92], [-8.11, 9.06, 10.93], [-0.0, 3.43, 12.04], [0.0, 0.0, 12.9], [3.43, 3.43, 12.9], [-10.3, 6.87, 13.77], [-11.53, 8.1, 14.89], [4.67, 5.64, 14.89], [1.23, 4.67, 15.08], [-8.1, 9.07, 15.08], [-0.0, 3.43, 16.2], [0.0, 0.0, 17.07], [3.43, 3.43, 17.07], [-10.3, 6.87, 17.93], [-11.53, 8.1, 19.05], [4.67, 5.64, 19.05], [1.23, 4.67, 19.24], [-8.1, 9.07, 19.24], [-0.0, 3.43, 20.37], [0.0, 0.0, 21.23], [3.43, 3.43, 21.23], [-10.29, 6.88, 22.16], [-11.5, 8.15, 23.29], [4.7, 5.64, 23.32], [1.25, 4.7, 23.5], [-8.08, 9.05, 23.49], [0.01, 3.45, 24.59], [-13.57, 6.89, 25.39], [-10.23, 10.33, 25.44], [-10.02, 8.0, 27.55], [0.52, 2.18, 27.72], [-7.55, 10.39, 27.72], [-5.67, 4.65, 6.84], [-1.22, 2.23, 6.83], [-0.01, 10.31, 8.0], [-0.0, 6.88, 8.69], [-3.44, 3.44, 8.69], [3.44, 6.87, 9.56], [2.2, 8.11, 10.67], [-2.19, 5.63, 10.66], [-5.63, 4.68, 10.92], [-1.25, 2.19, 10.93], [-0.0, 10.3, 12.04], [-0.0, 6.87, 12.9], [-3.43, 3.43, 12.9], [3.43, 6.87, 13.77], [2.2, 8.1, 14.89], [-2.2, 5.64, 14.89], [-5.64, 4.67, 15.08], [-1.23, 2.2, 15.08], [-6.87, 3.43, 16.2], [-0.0, 6.87, 17.07], [-3.43, 3.43, 17.07], [3.43, 6.87, 17.93], [2.2, 8.1, 19.05], [-2.2, 5.64, 19.05], [-5.64, 4.67, 19.24], [-1.23, 2.2, 19.24], [-6.87, 3.43, 20.37], [-0.0, 6.87, 21.23], [-3.43, 3.43, 21.23], [3.46, 6.85, 22.16], [2.21, 8.08, 23.28], [-2.2, 5.61, 23.17], [-5.65, 4.64, 23.42], [-1.21, 2.18, 23.47], [-0.03, 10.3, 24.54], [-0.12, 6.95, 25.35], [-3.45, 3.41, 25.31], [4.92, 6.7, 27.6], [1.87, 8.1, 27.57], [-0.51, 5.26, 27.8], [-0.2, 9.62, 41.17], [-2.38, 7.5, 41.17], [-4.7, 5.11, 39.87], [1.47, 9.24, 38.83], [-7.45, 4.44, 38.85], [-1.28, 8.56, 38.0], [-3.66, 6.15, 36.52], [-5.77, 4.1, 36.51], [-1.28, 8.56, 35.08], [-7.46, 4.44, 34.16], [1.47, 9.25, 34.18], [-4.7, 5.11, 33.25], [-0.27, 9.6, 31.87], [-2.3, 7.56, 31.87], [-4.69, 5.12, 30.16], [1.32, 9.24, 29.51], [-7.5, 4.52, 29.51], [-1.42, 8.7, 28.54], [-1.57, 4.12, 41.17], [-3.75, 2.0, 41.17], [0.8, 6.49, 39.87], [0.09, 3.74, 38.83], [-1.96, 5.81, 38.85], [-2.65, 3.06, 38.0], [1.83, 7.52, 36.52], [-0.27, 5.47, 36.51], [-2.65, 3.06, 35.08], [-1.97, 5.81, 34.16], [0.1, 3.75, 34.18], [0.82, 6.47, 33.3], [-1.64, 4.09, 31.87], [-3.69, 2.03, 31.85], [0.76, 6.53, 30.43], [0.01, 3.68, 29.53], [-1.89, 5.87, 29.57], [-2.84, 3.31, 28.65], [3.93, 5.5, 41.17], [1.74, 3.38, 41.17], [-0.58, 0.99, 39.87], [-8.15, 11.98, 38.83], [3.54, 7.18, 38.85], [2.84, 4.44, 38.0], [0.46, 2.03, 36.52], [5.22, 6.85, 36.51], [2.84, 4.44, 35.08], [3.53, 7.18, 34.16], [-8.15, 11.99, 34.18], [-0.6, 1.0, 33.26], [3.89, 5.47, 31.79], [1.83, 3.37, 31.81], [-0.57, 0.96, 30.4], [-8.17, 12.04, 29.31], [3.46, 7.33, 29.36], [2.57, 4.7, 28.57], [-11.19, 6.87, 41.17], [-6.5, 11.62, 41.17], [-8.82, 9.24, 39.87], [-9.52, 6.49, 38.83], [-11.58, 8.56, 38.85], [-5.4, 12.68, 38.0], [-7.79, 10.27, 36.52], [-9.89, 8.22, 36.51], [-5.4, 12.68, 35.08], [-11.58, 8.56, 34.16], [-9.52, 6.5, 34.18], [-8.86, 9.27, 33.27], [-11.26, 6.87, 31.77], [-6.49, 11.71, 31.81], [-8.88, 9.3, 30.4], [-9.49, 6.5, 29.32], [-11.57, 8.55, 29.31], [-5.24, 12.38, 28.39], [-5.69, 8.24, 41.17], [-7.87, 6.12, 41.17], [-3.32, 10.61, 39.87], [-4.03, 7.86, 38.83], [-6.08, 9.93, 38.85], [-6.78, 7.19, 38.0], [-9.16, 4.77, 36.52], [-4.39, 9.6, 36.51], [-6.77, 7.18, 35.08], [-6.09, 9.93, 34.16], [-4.03, 7.87, 34.18], [-3.38, 10.66, 33.26], [-5.73, 8.22, 31.91], [-7.84, 6.19, 31.85], [-3.39, 10.62, 30.28], [-4.01, 7.92, 29.59], [-6.14, 9.96, 29.58], [-6.75, 7.36, 28.84]], "relaxed_positions_A": [[-5.67, 11.52, 6.84], [-1.22, 9.1, 6.83], [-6.88, 10.31, 8.0], [-6.87, 6.88, 8.69], [-3.44, 10.31, 8.69], [-3.43, 6.87, 9.56], [-4.67, 8.11, 10.67], [-9.06, 5.63, 10.66], [-5.63, 11.54, 10.92], [-1.25, 9.06, 10.93], [-6.87, 10.3, 12.04], [-6.87, 6.87, 12.9], [-3.43, 10.3, 12.9], [-3.43, 6.87, 13.77], [-4.67, 8.1, 14.89], [-9.07, 5.64, 14.89], [-5.64, 11.53, 15.08], [-1.23, 9.07, 15.08], [-6.87, 10.3, 16.2], [-6.87, 6.87, 17.07], [-3.43, 10.3, 17.07], [-3.43, 6.87, 17.93], [-4.67, 8.1, 19.05], [-9.07, 5.64, 19.05], [-5.64, 11.53, 19.24], [-1.23, 9.07, 19.24], [-6.87, 10.3, 20.37], [-6.87, 6.87, 21.23], [-3.43, 10.3, 21.23], [-3.49, 6.9, 22.01], [-4.75, 8.14, 23.08], [-9.11, 5.64, 23.25], [-5.55, 11.55, 23.39], [-1.31, 9.12, 23.38], [-6.82, 10.38, 24.55], [-7.03, 6.84, 25.37], [-3.57, 10.02, 25.53], [-3.43, 6.69, 25.78], [-4.64, 7.55, 27.27], [-8.49, 4.85, 27.47], [1.2, 4.65, 6.84], [-8.09, 9.1, 6.83], [-0.01, 3.44, 8.0], [-0.0, 0.01, 8.69], [3.43, 3.44, 8.69], [-10.3, 6.87, 9.56], [-11.54, 8.11, 10.67], [4.67, 5.63, 10.66], [1.24, 4.68, 10.92], [-8.11, 9.06, 10.93], [-0.0, 3.43, 12.04], [0.0, 0.0, 12.9], [3.43, 3.43, 12.9], [-10.3, 6.87, 13.77], [-11.53, 8.1, 14.89], [4.67, 5.64, 14.89], [1.23, 4.67, 15.08], [-8.1, 9.07, 15.08], [0.0, 3.43, 16.2], [0.0, 0.0, 17.07], [3.43, 3.43, 17.07], [-10.3, 6.87, 17.93], [-11.53, 8.1, 19.05], [4.67, 5.64, 19.05], [1.23, 4.67, 19.24], [-8.1, 9.07, 19.24], [0.0, 3.43, 20.37], [0.0, 0.0, 21.23], [3.43, 3.43, 21.23], [-10.3, 6.9, 22.11], [-11.49, 8.17, 23.24], [4.69, 5.67, 23.27], [1.27, 4.71, 23.53], [-8.13, 9.13, 23.52], [-0.01, 3.43, 24.57], [-13.53, 6.93, 25.39], [-10.1, 10.51, 25.7], [-9.98, 7.92, 27.48], [0.62, 2.15, 27.61], [-7.48, 10.2, 27.66], [-5.67, 4.65, 6.84], [-1.22, 2.23, 6.83], [-0.01, 10.31, 8.0], [-0.0, 6.88, 8.69], [-3.44, 3.44, 8.69], [3.44, 6.87, 9.56], [2.2, 8.11, 10.67], [-2.19, 5.63, 10.66], [-5.63, 4.68, 10.92], [-1.25, 2.19, 10.93], [-0.0, 10.3, 12.04], [0.0, 6.87, 12.9], [-3.43, 3.43, 12.9], [3.43, 6.87, 13.77], [2.2, 8.1, 14.89], [-2.2, 5.64, 14.89], [-5.64, 4.67, 15.08], [-1.23, 2.2, 15.08], [-6.87, 3.43, 16.2], [0.0, 6.87, 17.07], [-3.43, 3.43, 17.07], [3.43, 6.87, 17.93], [2.2, 8.1, 19.05], [-2.2, 5.64, 19.05], [-5.64, 4.67, 19.24], [-1.23, 2.2, 19.24], [-6.87, 3.43, 20.37], [0.0, 6.87, 21.23], [-3.43, 3.43, 21.23], [3.45, 6.88, 22.13], [2.2, 8.11, 23.25], [-2.24, 5.65, 23.14], [-5.66, 4.68, 23.4], [-1.25, 2.22, 23.42], [-0.05, 10.33, 24.51], [-0.16, 6.97, 25.34], [-3.46, 3.47, 25.33], [4.91, 6.44, 27.46], [1.89, 8.02, 27.47], [-0.62, 5.23, 27.75], [-0.12, 9.46, 41.11], [-2.3, 7.35, 41.12], [-4.62, 4.96, 39.82], [1.54, 9.09, 38.77], [-7.38, 4.28, 38.79], [-1.21, 8.41, 37.95], [-3.59, 6.0, 36.46], [-5.7, 3.95, 36.46], [-1.2, 8.41, 35.03], [-7.39, 4.28, 34.11], [1.54, 9.09, 34.12], [-4.64, 4.96, 33.17], [-0.2, 9.49, 31.81], [-2.27, 7.44, 31.83], [-4.71, 5.03, 30.16], [1.36, 9.13, 29.43], [-7.47, 4.39, 29.51], [-1.47, 8.62, 28.4], [-1.5, 3.97, 41.11], [-3.68, 1.85, 41.12], [0.87, 6.34, 39.82], [0.17, 3.59, 38.77], [-1.89, 5.66, 38.79], [-2.58, 2.91, 37.95], [1.9, 7.37, 36.46], [-0.2, 5.32, 36.46], [-2.58, 2.91, 35.03], [-1.89, 5.66, 34.11], [0.17, 3.6, 34.12], [0.88, 6.32, 33.25], [-1.53, 3.94, 31.84], [-3.63, 1.85, 31.79], [0.65, 6.58, 30.41], [0.04, 3.5, 29.42], [-1.91, 5.75, 29.58], [-2.88, 3.25, 28.68], [4.0, 5.34, 41.11], [1.82, 3.22, 41.12], [-0.5, 0.84, 39.82], [-8.08, 11.83, 38.77], [3.61, 7.03, 38.79], [2.91, 4.29, 37.95], [0.53, 1.87, 36.46], [5.29, 6.7, 36.46], [2.92, 4.29, 35.03], [3.6, 7.03, 34.11], [-8.07, 11.84, 34.12], [-0.55, 0.85, 33.19], [3.95, 5.35, 31.7], [1.86, 3.17, 31.75], [-0.56, 0.82, 30.31], [-8.05, 11.9, 29.32], [3.54, 7.21, 29.24], [2.39, 4.76, 28.88], [-11.11, 6.72, 41.11], [-6.43, 11.47, 41.12], [-8.75, 9.08, 39.82], [-9.45, 6.34, 38.77], [-11.5, 8.41, 38.79], [-5.33, 12.53, 37.95], [-7.71, 10.12, 36.46], [-9.82, 8.07, 36.46], [-5.33, 12.53, 35.03], [-11.51, 8.41, 34.11], [-9.45, 6.35, 34.12], [-8.77, 9.1, 33.22], [-11.15, 6.71, 31.75], [-6.39, 11.56, 31.79], [-8.9, 9.24, 30.35], [-9.47, 6.37, 29.29], [-11.51, 8.3, 29.28], [-5.25, 12.38, 28.37], [-5.62, 8.09, 41.11], [-7.8, 5.97, 41.12], [-3.25, 10.46, 39.82], [-3.95, 7.71, 38.77], [-6.01, 9.78, 38.79], [-6.7, 7.03, 37.95], [-9.09, 4.62, 36.46], [-4.32, 9.44, 36.46], [-6.7, 7.03, 35.03], [-6.02, 9.78, 34.11], [-3.95, 7.72, 34.12], [-3.29, 10.49, 33.22], [-5.65, 8.11, 31.87], [-7.79, 6.03, 31.84], [-3.31, 10.51, 30.25], [-3.98, 7.8, 29.56], [-6.07, 9.9, 29.53], [-6.83, 7.28, 29.03]], "largest_force_eV_per_A": 0.079}, "notes_on_the_results": {"warnings": ["BaS₃'s bare levels, and so the dipole, are those of its partly filled plane, and may be far from a real surface's. So may the line-up, where the crystals hardly bond.", "The joined cell has rearranged, moving an atom of S in BaS₃ by 2.8 Å, and another search could end elsewhere.", "The crystals have begun to react or mix, and the values include that. These atoms have lost at least half of their shortest bonds to their own crystal, and are bonded to the other: 7 S of BaS₃ (from S to Ti)."]}, "run_times": ["structure search with the learned potential PET-MAD and D3 (210 atoms): 410 s on 16 vCPUs (Intel Xeon).", "r²SCAN+rVV10 potentials and edges of a bulk crystal in our DFT code (8 atoms): 10 s on 16 vCPUs (Intel Xeon).", "HSE06 band edges of a bulk crystal in our DFT code (8 atoms): 15 s on 16 vCPUs (Intel Xeon).", "r²SCAN+rVV10 relaxation of a slab in our DFT code, 3 runs (90 to 210 atoms): 93 to 3,689 s each on 16 vCPUs (AMD EPYC).", "r²SCAN+rVV10 single point of a slab in our DFT code, 3 runs (90 to 210 atoms): 84 to 466 s each on 16 vCPUs (AMD EPYC)."]}